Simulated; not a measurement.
{"series": "Wet etching by HO₂⁻, as an oxidant, with 6 further water molecules: Si(SiH₃)–SiH₃, with OH or F on the centre", "what_changes": "the number of F groups on the centre", "about": "These values are gathered from the members' own records, and the series may have further members that aren't given here. A pair of members is compared in the methods that have both. The methods disagree on it if two put it in opposite orders, each by more than any stated margin, and it's otherwise too close to tell if one is within that margin. Signs are counted likewise. A percentage is null where the mean size is within the margin. Agreement between methods doesn't show that they're right.", "quantities": [{"quantity": "the free-energy barrier at 25 °C, in kJ/mol, as the largest rise from the separate reactants, their complex or an intermediate", "methods_and_checks": ["Each cluster is a free molecule, whose name gives the bond that breaks after a dash, or as atoms 1 and 2 of its SMILES, and one step's rate isn't a film's etch rate. The functionals' values are def2-TZVPD single points by PySCF 2.15.1, in SMD water unless another continuum is named, on B3LYP-D4's structures, which a learned potential proposed, and with B3LYP-D4's vibrations. Any CCSD(T) is Psi4 1.11's DLPNO, with MP2's correction to the basis limit and ωB97M-V's solvation. The separate reactants are the cluster alone, and the etchant with its waters, each at 1 mol/L but for water, which is pure. Every method's barrier is along the path whose top is the lowest found by ωB97M-V, though it may start from a minimum beside that path, and every method's highest free energy is on that same path, which needn't be the lowest by the other methods. These calculations missed their check against measurements. ωB97M-V's barriers are 13 kJ/mol (17%) off on average for molecules in water, and order 49 of 53 clearly different pairs rightly, but its differences are about as far off as the measured ones are large. Against films' etch rates it's 27 kJ/mol (30%) off for Si, Ge and their compounds, and 44 (54%) too low for metals' oxides. It orders only 24 of 35 clear pairs of films rightly, and wrongly makes nitride faster than silica in dilute HF, and Ge slower than Si in H₂O₂.", "In our oxidations by peroxides, ωB97M-V is on average 14 kJ/mol (about 12% of the barrier) above CCSD(T) at 100 highest saddles whose O–O is over 1.7 Å, by up to 49, but on average level with it at 292 shorter ones. So a barrier with a long O–O is probably too high, and its choice between two mechanisms with unlike O–O lengths is unreliable.", "The products' complex is the lowest oxidised form that was found, which may lie further steps beyond the last saddle."], "members": [{"member": "Si(SiH₃)(OH)₂–SiH₃", "note": "Oxidation in several steps.", "ωB97M-V": 33.4, "PBE0-D3(BJ)": 43.5, "r²SCAN-D4": 36.4, "LC-ωPBE-D3(BJ)": 61.9, "ωB97M-V in C-PCM": 37.6}, {"member": "Si(SiH₃)F₂–SiH₃", "note": "Oxidation in several steps. Its record lists a doubt.", "ωB97M-V": 31.4, "PBE0-D3(BJ)": 30.7, "r²SCAN-D4": 29.4, "LC-ωPBE-D3(BJ)": 48.0, "ωB97M-V in C-PCM": 31.6}], "agreement": {"margin": 4.0, "all methods": {"on_each_member's_sign": {"agree": 2, "disagree": 0}, "on_each_pair's_order": {"agree": 0, "disagree": 0, "too_close_to_tell": 1}}, "PBE0-D3(BJ) against ωB97M-V": {"on_each_member's_sign": {"agree": 2, "disagree": 0}, "on_each_pair's_order": {"agree": 0, "disagree": 0, "too_close_to_tell": 1}, "mean_difference": 4.7, "mean_absolute_difference_as_percent_of_the_mean_size": 16.7, "mean_absolute_difference_in_changes_between_members_as_percent_of_their_mean_size": null}, "r²SCAN-D4 against ωB97M-V": {"on_each_member's_sign": {"agree": 2, "disagree": 0}, "on_each_pair's_order": {"agree": 0, "disagree": 0, "too_close_to_tell": 1}, "mean_difference": 0.5, "mean_absolute_difference_as_percent_of_the_mean_size": 7.7, "mean_absolute_difference_in_changes_between_members_as_percent_of_their_mean_size": null}, "LC-ωPBE-D3(BJ) against ωB97M-V": {"on_each_member's_sign": {"agree": 2, "disagree": 0}, "on_each_pair's_order": {"agree": 0, "disagree": 0, "too_close_to_tell": 1}, "mean_difference": 22.6, "mean_absolute_difference_as_percent_of_the_mean_size": 69.6, "mean_absolute_difference_in_changes_between_members_as_percent_of_their_mean_size": null}, "ωB97M-V in C-PCM against ωB97M-V": {"on_each_member's_sign": {"agree": 2, "disagree": 0}, "on_each_pair's_order": {"agree": 0, "disagree": 0, "too_close_to_tell": 1}, "mean_difference": 2.2, "mean_absolute_difference_as_percent_of_the_mean_size": 6.8, "mean_absolute_difference_in_changes_between_members_as_percent_of_their_mean_size": null}}}, {"quantity": "the path's highest free energy above the separate reactants at 25 °C, in kJ/mol", "methods_and_checks": ["Each cluster is a free molecule, whose name gives the bond that breaks after a dash, or as atoms 1 and 2 of its SMILES, and one step's rate isn't a film's etch rate. The functionals' values are def2-TZVPD single points by PySCF 2.15.1, in SMD water unless another continuum is named, on B3LYP-D4's structures, which a learned potential proposed, and with B3LYP-D4's vibrations. Any CCSD(T) is Psi4 1.11's DLPNO, with MP2's correction to the basis limit and ωB97M-V's solvation. The separate reactants are the cluster alone, and the etchant with its waters, each at 1 mol/L but for water, which is pure. Every method's barrier is along the path whose top is the lowest found by ωB97M-V, though it may start from a minimum beside that path, and every method's highest free energy is on that same path, which needn't be the lowest by the other methods. These calculations missed their check against measurements. ωB97M-V's barriers are 13 kJ/mol (17%) off on average for molecules in water, and order 49 of 53 clearly different pairs rightly, but its differences are about as far off as the measured ones are large. Against films' etch rates it's 27 kJ/mol (30%) off for Si, Ge and their compounds, and 44 (54%) too low for metals' oxides. It orders only 24 of 35 clear pairs of films rightly, and wrongly makes nitride faster than silica in dilute HF, and Ge slower than Si in H₂O₂.", "In our oxidations by peroxides, ωB97M-V is on average 14 kJ/mol (about 12% of the barrier) above CCSD(T) at 100 highest saddles whose O–O is over 1.7 Å, by up to 49, but on average level with it at 292 shorter ones. So a barrier with a long O–O is probably too high, and its choice between two mechanisms with unlike O–O lengths is unreliable.", "The products' complex is the lowest oxidised form that was found, which may lie further steps beyond the last saddle."], "members": [{"member": "Si(SiH₃)(OH)₂–SiH₃", "ωB97M-V": 29.1, "PBE0-D3(BJ)": 29.0, "r²SCAN-D4": 22.8, "LC-ωPBE-D3(BJ)": 60.3, "ωB97M-V in C-PCM": 19.8}, {"member": "Si(SiH₃)F₂–SiH₃", "ωB97M-V": 31.4, "PBE0-D3(BJ)": 30.7, "r²SCAN-D4": 29.4, "LC-ωPBE-D3(BJ)": 34.0, "ωB97M-V in C-PCM": 22.6}], "agreement": {"margin": 4.0, "all methods": {"on_each_member's_sign": {"agree": 2, "disagree": 0}, "on_each_pair's_order": {"agree": 0, "disagree": 1}}, "PBE0-D3(BJ) against ωB97M-V": {"on_each_member's_sign": {"agree": 2, "disagree": 0}, "on_each_pair's_order": {"agree": 0, "disagree": 0, "too_close_to_tell": 1}, "mean_difference": -0.4, "mean_absolute_difference_as_percent_of_the_mean_size": 1.3, "mean_absolute_difference_in_changes_between_members_as_percent_of_their_mean_size": null}, "r²SCAN-D4 against ωB97M-V": {"on_each_member's_sign": {"agree": 2, "disagree": 0}, "on_each_pair's_order": {"agree": 0, "disagree": 0, "too_close_to_tell": 1}, "mean_difference": -4.15, "mean_absolute_difference_as_percent_of_the_mean_size": 13.7, "mean_absolute_difference_in_changes_between_members_as_percent_of_their_mean_size": null}, "LC-ωPBE-D3(BJ) against ωB97M-V": {"on_each_member's_sign": {"agree": 2, "disagree": 0}, "on_each_pair's_order": {"agree": 0, "disagree": 0, "too_close_to_tell": 1}, "mean_difference": 16.9, "mean_absolute_difference_as_percent_of_the_mean_size": 55.9, "mean_absolute_difference_in_changes_between_members_as_percent_of_their_mean_size": null}, "ωB97M-V in C-PCM against ωB97M-V": {"on_each_member's_sign": {"agree": 2, "disagree": 0}, "on_each_pair's_order": {"agree": 0, "disagree": 0, "too_close_to_tell": 1}, "mean_difference": -9.05, "mean_absolute_difference_as_percent_of_the_mean_size": 29.9, "mean_absolute_difference_in_changes_between_members_as_percent_of_their_mean_size": null}}}]}